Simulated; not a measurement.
{"film": "amorphous In–Ga–Zn oxide (In:Ga:Zn = 2:3:1)", "defect": "one added O", "series": "Added O atoms in amorphous In–Ga–Zn oxide (In:Ga:Zn = 2:3:1), from site to site", "method": "Plane-wave PAW DFT in our DFT code, at the one k-point (¼, ¼, ¼) and at the film's own fixed lattice. r²SCAN found the structures, with the middle of a smooth cutoff at 330 eV in the searches and then at 540 eV. HSE06, DD-PBE0 and HISS are single points at those structures, at 510 eV. DD-PBE0 has 1/ε∞ = 0.282 of exact exchange, by the film's calculated ε∞, and HISS is a double range-separated hybrid. An even number of electrons was relaxed without spin, and then tested for a lower magnetic state in r²SCAN, but in the hybrids only at a peroxide's saddles with a narrow gap. \"HSE06, relaxed\" is no single point, but has each structure converged again in HSE06. At each charge DFT relaxed starting structures about the site. Where a first round of those gave a form of the wanted sort, with an even number of electrons, a learned potential proposed more. The lowest form of that sort was taken, which needn't be the lowest in the cell. Where hops were searched, it then settled, step by step, into any lower minimum that it reaches with its charge kept, either over less than 0.2 eV or, if that minimum is no hop away, by a way no higher than its lowest hop. The film wasn't annealed about it. At −2 the added O is an oxide ion like the rest, and is taken to be the one that is left over when all O are matched to the perfect film's sites by the least movement. At 0 two O are bonded, as a peroxide. The first starts lay within about 3.5 Å of the chosen O, and were followed wherever they relaxed to. The charge −1, which has one hole within 4.2 Å of the added O, was searched from their forms. A single hole counts as trapped if two atoms have at least 0.45 of its spin in r²SCAN, by Hirshfeld's moments. r²SCAN tends to spread a hole, and to distort the film too little about it. It may find none where a hybrid would, and the hybrids' single points may bind one too weakly. That, or a missed form, would make the correlation energy U too low. So a hole was also relaxed in HSE06 directly, with the metals pushed back from one O near the defect, and the spin set there. It began from r²SCAN's lowest minimum, or from the form with no hole, and r²SCAN's starts may include its result. In \"HSE06, relaxed\", levels and comparisons between sites take the lower of the two forms, unless that hole went over 4.2 Å away. Where it's over 0.1 eV the lower, those comparisons leave out the other methods' values that involve this charge, as a film's means always do. They leave out those values in every method where HSE06's hole didn't stay at the defect, and r²SCAN's lies over 0.2 eV above one that spread or went elsewhere. A hop moves the defect by over 1.5 Å, or changes which anions are bonded to each other. It keeps its charge all the way, and in r²SCAN has a barrier back of at least 0.15 eV. Ways on which the charge leaves for a band weren't aimed at, and don't count. An oxide ion often moves by pushing on the next, so any O within 3 Å of it may make that move. But where the spare's own place moves no more than 1.5 Å, it's called a rearrangement, and isn't ranked among the ion's hops. A peroxide's paths were searched without spin, so a lower one on which its two holes part would be missed. A hop's barrier is r²SCAN's highest saddle over the start, with no zero-point energy or correction for images. Where it has several, those within 0.1 eV of that one were tested too, and some lower ones, as where its prefactor is large. So was every saddle at which a peroxide's bond is over 1.6 Å long, or shared with a third O, as the hybrids raise those. Its rate adds the waiting time over any of them that lengthens the wait by a quarter or more in some method. An untested one may still be the slowest. A rate is along that one way, and counts no time in any minimum but the start. A hop's end may fall further. A single hop may be undone, so these aren't the activation energies of diffusion. Climbing-image nudged elastic bands (NEBs) ran towards the likeliest neighbouring minima. A saddle was sought at each hump, and any that converged was relaxed down both sides, until saddles, or NEBs with no hump, joined the two ends, or a few rounds had run. The lowest hops found are given, with each sort of end in turn. Rates are from harmonic transition-state theory with quantum modes and no thermal expansion, times Skodje and Truhlar's tunnelling factor for a parabolic barrier. A prefactor is one saddle's rate divided by exp(−barrier/kT), so it includes the zero-point energy, which the barrier leaves out. Every method's rate has r²SCAN's prefactor, in which any other mode within 15 cm⁻¹ of zero counts as 15. The modes are the whole cell's, at the lower cutoff. Structures and charges are r²SCAN's. A way that was still unjoined after a few rounds of NEBs was dropped, unless those put it under every joined hop, in which case more were run. In, Ga and Zn count as bonded to O, F or N within 2.65, 2.35 and 2.5 Å, and to Cl within 0.35 more. Two anions are bonded within 2.1 Å, or 2.3 with Cl. A metal's count of O leaves out an added O₂. Its bond to O is broken or made if it passes that length by 0.15 Å on both sides.", "film's_making": "The film is modelled by 8 cubic, periodic and stoichiometric cells of 174 atoms, with no surface and no hydrogen of their own. A learned potential cooled each from a melt, at 10 K/ps from 1,900 to 700 K, at no pressure. r²SCAN relaxed the cells to zero pressure, though a cube keeps a shear stress of about 1 GPa, and aged them: it put a vacancy (neutral, and +2) or a proton at each O, or a hydride beside each metal atom, relaxed, undid that and relaxed again, and kept any form that was over 0.04 eV lower with no O–O or metal–metal bond. A wider search can still find lower ones. A sputtered or ALD film isn't made so, and its structure may differ.", "known_errors": "At 14 sites of seven such defects in two compositions, r²SCAN's search was repeated with about twice the starts and paths. Two, of F and Cl in an O's place, found lower starts and hadn't ended. Of the others' 14 lowest barriers, eight stayed within 0.05 eV, and six fell, by 3 to 23%, so a lower hop is often missed. Converged again in cells four times as large, in r²SCAN at the lower cutoff, 13 barriers moved by 0.06 eV (root mean square; 4% of their mean), and one of them by about 20%. Another, which moves 26 atoms, didn't converge there. At the same structures, 94 r²SCAN barriers, none of them O₂'s, differed in VASP by 0.05 eV (root mean square; 4% of their mean), and the oxide ion's by 9%. Against the RPA at the same structures, 131 barriers of F, Cl, N₂ and the oxide ion differed by 8% in r²SCAN, 4% in HSE06, 5% in DD-PBE0 and 14% in HISS (root mean squares, over their mean of 1.3 eV). But 31 of a peroxide were on average 5% under the RPA's in r²SCAN, and 28% over it in HSE06, 33% in DD-PBE0 and 55% in HISS. These defects' prefactors weren't tested, and nor was the harmonic approximation.", "lab_check": "We know of no measured barrier or rate that is surely this defect's, so these values are unchecked.", "cell": {"atoms": "In24 Ga36 Zn12 O102", "side_Å": 13.03, "film's_density_g/cm³": 5.81}, "site": "cell 1, site 82, an O that was chosen at random, apart from its cell's others", "charges": [{"charge": "−2", "start": {"it_is": "an oxide ion", "its_anions": [{"atom": "O", "its_metals_(and_how_many_O_each_has)": "Zn at 1.96 Å (4 O), In at 2.11 Å (6 O), In at 2.26 Å (7 O), In at 2.34 Å (6 O)", "Bader_charge_e": -1.28}]}, "other_charges'_lowest_forms,_with_electrons_at_the_conduction_edge": {"0": {"away_Å": 1.3, "over_this_start,_with_that_move_but_no_barrier_eV": {"r²SCAN": 1.87, "HSE06": 2.11, "DD-PBE0": 2.94, "HISS": 2.8, "HSE06, relaxed": 2.16}}, "−1": {"away_Å": 0.1, "over_this_start,_with_that_move_but_no_barrier_eV": {"r²SCAN": 1.08, "HSE06": 1.38, "DD-PBE0": 1.8, "HISS": 1.74, "HSE06, relaxed": 1.4}}}, "search": "22 relaxations at neighbouring places, 16 NEBs and 16 saddles, some of which may be the same", "hops": [{"hop": "the spare oxide ion moves on", "the_spare's_place_moves,_whichever_O_takes_it,_by_Å": 5.56, "saddles_on_the_way": 1, "film's_change": {"furthest_move": "O by 2.22 Å", "move_over_0.5_Å": "5 O, 2 Ga and 1 Zn", "bonds_broken": "2 In–O and 2 Zn–O", "bonds_made": "1 In–O, 1 Ga–O and 1 Zn–O"}, "saddle": {"its_unstable_mode_moves_most": "O", "moving_O's_metals": "Ga at 1.91 Å (5 O), Ga at 1.91 Å (5 O), Zn at 2.22 Å (5 O)", "atoms_within_3.5_Å_of_the_moving_O_xyz": "O 0.00 0.00 0.00; Ga 0.83 0.13 1.72; Ga -1.36 1.31 0.34; Zn -0.54 -0.38 -2.12; O -0.95 0.75 2.18; O 2.47 -0.06 0.73; O 0.17 -2.16 -1.46; O -1.91 1.04 -1.45; In 2.10 -1.63 -0.63; In -0.79 -2.70 0.44; O 1.13 -2.47 1.14; O -0.98 3.11 0.44; O 0.20 1.16 -3.13; O 2.59 -0.42 -2.27; O -2.67 -2.00 1.04", "imaginary_wavenumber_cm⁻¹": 90}, "end": {"it_is": "an oxide ion", "its_anions": [{"atom": "O", "its_metals_(and_how_many_O_each_has)": "Ga at 1.97 Å (5 O), Ga at 2.06 Å (5 O), Zn at 2.09 Å (4 O), In at 2.27 Å (6 O)", "Bader_charge_e": -1.32}]}, "end_over_the_start_eV": {"r²SCAN": 0.85, "HSE06": 0.84, "DD-PBE0": 0.85, "HISS": 0.88, "HSE06, relaxed": 0.84}, "barrier_eV": {"r²SCAN": 1.12, "HSE06": 1.11, "DD-PBE0": 1.13, "HISS": 1.2, "HSE06, relaxed": 1.11}, "barrier's_range_across_methods": {"eV": 0.09, "percent_of_their_mean": 8}, "zero-point_change_eV": -0.01, "rates": {"100 °C": {"prefactor_THz": 4.2, "log10_of_the_rate_per_second": {"r²SCAN": -2.5, "HSE06": -2.4, "DD-PBE0": -2.6, "HISS": -3.5, "HSE06, relaxed": -2.3}, "range_in_decades": 1.2}, "250 °C": {"prefactor_THz": 4.1, "log10_of_the_rate_per_second": {"r²SCAN": 1.8, "HSE06": 1.9, "DD-PBE0": 1.8, "HISS": 1.1, "HSE06, relaxed": 1.9}, "range_in_decades": 0.9}, "400 °C": {"prefactor_THz": 4.1, "log10_of_the_rate_per_second": {"r²SCAN": 4.2, "HSE06": 4.3, "DD-PBE0": 4.2, "HISS": 3.7, "HSE06, relaxed": 4.3}, "range_in_decades": 0.7}}}, {"hop": "the spare oxide ion moves on", "the_spare's_place_moves,_whichever_O_takes_it,_by_Å": 3.34, "saddles_on_the_way": 1, "film's_change": {"furthest_move": "O by 2.40 Å", "move_over_0.5_Å": "7 O, 3 In and 1 Ga", "bonds_broken": "8 In–O, 1 Ga–O and 1 Zn–O", "bonds_made": "5 In–O, 2 Ga–O and 1 Zn–O"}, "saddle": {"its_unstable_mode_moves_most": "O", "moving_O's_metals": "Ga at 1.85 Å (5 O), In at 2.09 Å (6 O), In at 2.32 Å (6 O)", "atoms_within_3.5_Å_of_the_moving_O_xyz": "O 0.00 0.00 0.00; Ga -1.62 0.78 0.41; In 0.91 0.95 -1.62; In 1.06 -2.06 -0.07; O 1.58 -1.06 -1.82; O 1.67 -1.16 1.76; O -1.69 -0.42 2.06; Ga 0.00 -0.92 2.54; O -1.43 2.05 -1.31; O -2.84 -0.14 -0.61; Zn -2.15 -1.65 -1.46; O -0.89 -2.92 -0.69; O 1.59 2.67 -0.61; O -2.28 2.25 1.30; O -0.10 -2.92 1.92", "imaginary_wavenumber_cm⁻¹": 54}, "end": {"it_is": "an oxide ion", "its_anions": [{"atom": "O", "its_metals_(and_how_many_O_each_has)": "In at 2.14 Å (6 O), In at 2.20 Å (5 O), In at 2.23 Å (6 O), In at 2.23 Å (7 O)", "Bader_charge_e": -1.28}]}, "end_over_the_start_eV": {"r²SCAN": 0.92, "HSE06": 0.76, "DD-PBE0": 0.73, "HISS": 0.6, "HSE06, relaxed": 0.75}, "barrier_eV": {"r²SCAN": 1.17, "HSE06": 1.06, "DD-PBE0": 1.03, "HISS": 0.94, "HSE06, relaxed": 1.04}, "barrier's_range_across_methods": {"eV": 0.23, "percent_of_their_mean": 22}, "zero-point_change_eV": 0.06, "rates": {"100 °C": {"prefactor_THz": 0.32, "log10_of_the_rate_per_second": {"r²SCAN": -4.3, "HSE06": -2.8, "DD-PBE0": -2.5, "HISS": -1.2, "HSE06, relaxed": -2.5}, "range_in_decades": 3.1}, "250 °C": {"prefactor_THz": 0.46, "log10_of_the_rate_per_second": {"r²SCAN": 0.4, "HSE06": 1.5, "DD-PBE0": 1.7, "HISS": 2.6, "HSE06, relaxed": 1.6}, "range_in_decades": 2.2}, "400 °C": {"prefactor_THz": 0.53, "log10_of_the_rate_per_second": {"r²SCAN": 3.0, "HSE06": 3.8, "DD-PBE0": 4.0, "HISS": 4.7, "HSE06, relaxed": 3.9}, "range_in_decades": 1.7}}}], "barriers_of_the_other_hops_that_were_found,_in_r²SCAN_at_the_lower_cutoff_eV": [1.18, 1.27, 1.49, 1.58], "notes": ["In r²SCAN, another charge's lowest form lies under the top of every hop that was found, so it may sooner change its charge. Doing so in place may take more."]}, {"charge": "0", "start": {"it_is": "a peroxide ion", "bonds": ["O–O at 1.532 Å"], "its_anions": [{"atom": "O", "its_metals_(and_how_many_O_each_has)": "Ga at 1.91 Å (4 O), In at 2.13 Å (6 O)", "Bader_charge_e": -0.76}, {"atom": "O", "its_metals_(and_how_many_O_each_has)": "Zn at 2.05 Å (5 O), In at 2.25 Å (6 O), In at 2.62 Å (7 O)", "Bader_charge_e": -0.69}]}, "other_charges'_lowest_forms,_with_electrons_at_the_conduction_edge": {"−1": {"away_Å": 1.3, "over_this_start,_with_that_move_but_no_barrier_eV": {"r²SCAN": -0.79, "HSE06": -0.72, "DD-PBE0": -1.14, "HISS": -1.06, "HSE06, relaxed": -0.76}}, "−2": {"away_Å": 1.3, "over_this_start,_with_that_move_but_no_barrier_eV": {"r²SCAN": -1.87, "HSE06": -2.11, "DD-PBE0": -2.94, "HISS": -2.8, "HSE06, relaxed": -2.16}}}, "search": "36 relaxations at neighbouring places, 13 NEBs and 17 saddles, some of which may be the same", "hops": [{"hop": "the O–O bond passes to another pair of O", "saddles_on_the_way": 1, "film's_change": {"furthest_move": "O by 1.60 Å", "move_over_0.5_Å": "2 O", "bonds_broken": "1 Zn–O", "bonds_made": "1 In–O"}, "saddle": {"its_unstable_mode_moves_most": "O", "bonds": ["O–O at 2.033 Å", "O–O at 1.827 Å"], "its_anions": [{"atom": "O", "its_metals_(and_how_many_O_each_has)": "In at 2.11 Å (7 O), In at 2.13 Å (6 O), In at 2.23 Å (6 O)", "Bader_charge_e": -1.11}, {"atom": "O", "its_metals_(and_how_many_O_each_has)": "Ga at 1.88 Å (4 O), Zn at 2.12 Å (5 O), In at 2.17 Å (6 O)", "Bader_charge_e": -0.97}, {"atom": "O", "its_metals_(and_how_many_O_each_has)": "In at 2.22 Å (6 O), In at 2.36 Å (7 O)", "Bader_charge_e": -0.68}], "moving_O's_metals": "In at 2.22 Å (6 O), In at 2.36 Å (7 O)", "atoms_within_3.5_Å_of_the_moving_O_xyz": "O 0.00 0.00 0.00; O 0.45 -1.48 0.98; O -0.78 1.77 -0.63; In 2.14 -0.58 -0.05; In -2.12 0.19 -1.02; Ga -0.84 -0.74 2.14; O -2.06 -1.29 0.88; O 2.25 0.55 -1.83; O 2.49 1.20 1.08; Zn -0.99 -2.80 0.17; O -0.96 0.97 2.68; O -1.20 -0.53 -2.88; In -1.72 2.36 1.30; In 0.74 0.12 -3.17", "imaginary_wavenumber_cm⁻¹": 266}, "end": {"it_is": "a peroxide ion", "bonds": ["O–O at 1.505 Å"], "its_anions": [{"atom": "O", "its_metals_(and_how_many_O_each_has)": "In at 2.20 Å (7 O), In at 2.43 Å (6 O), In at 2.48 Å (6 O)", "Bader_charge_e": -0.71}, {"atom": "O", "its_metals_(and_how_many_O_each_has)": "In at 2.22 Å (6 O), In at 2.26 Å (7 O), In at 2.29 Å (6 O)", "Bader_charge_e": -0.76}]}, "end_over_the_start_eV": {"r²SCAN": 0.17, "HSE06": 0.2, "DD-PBE0": 0.22, "HISS": 0.28, "HSE06, relaxed": 0.2}, "barrier_eV": {"r²SCAN": 0.9, "HSE06": 1.23, "DD-PBE0": 1.3, "HISS": 1.54, "HSE06, relaxed": 1.24}, "barrier's_range_across_methods": {"eV": 0.64, "percent_of_their_mean": 52}, "zero-point_change_eV": -0.04, "rates": {"100 °C": {"prefactor_THz": 9.3, "log10_of_the_rate_per_second": {"r²SCAN": 0.8, "HSE06": -3.7, "DD-PBE0": -4.6, "HISS": -7.9, "HSE06, relaxed": -3.8}, "range_in_decades": 8.7}, "250 °C": {"prefactor_THz": 7.6, "log10_of_the_rate_per_second": {"r²SCAN": 4.2, "HSE06": 1.0, "DD-PBE0": 0.3, "HISS": -2.0, "HSE06, relaxed": 0.9}, "range_in_decades": 6.2}, "400 °C": {"prefactor_THz": 6.9, "log10_of_the_rate_per_second": {"r²SCAN": 6.1, "HSE06": 3.6, "DD-PBE0": 3.1, "HISS": 1.3, "HSE06, relaxed": 3.5}, "range_in_decades": 4.8}}}], "barriers_of_the_other_hops_that_were_found,_in_r²SCAN_at_the_lower_cutoff_eV": [1.11, 1.46, 2.02, 2.1], "notes": ["In r²SCAN, HSE06, DD-PBE0, HISS and relaxed HSE06, another charge's lowest form lies under the top of every hop that was found, so it may sooner change its charge in a film that has free electrons. Doing so in place may take more."]}], "note_on_the_runs": "A run of rough relaxations has up to four, with the time of all and the steps of the longest.", "run_times": ["rough r²SCAN relaxations of a search, in our DFT code, 15 runs (175 atoms): 235 to 1,350 s each on 4 vCPUs (AMD EPYC, AMD EPYC 9755, Intel Xeon).", "rough r²SCAN bands, with their saddles and descents, in our DFT code, 29 runs (175 atoms): 245 to 3,664 s each on 4 vCPUs (AMD EPYC, AMD EPYC 9755, Intel Xeon).", "r²SCAN saddle search and single point, in our DFT code, 3 runs (175 atoms): 241 to 347 s each on 8 vCPUs (AMD EPYC, Intel Xeon).", "single points in HSE06, DD-PBE0, HISS, with the search for lower states, in our DFT code, 6 runs (175 atoms): 719 to 2,166 s each on 16 vCPUs (AMD EPYC, Intel Xeon, Intel Xeon 6975P-C).", "HSE06 saddle search and single point, in our DFT code, 3 runs (175 atoms): 669 to 1,157 s each on 16 vCPUs (AMD EPYC, Intel Xeon).", "r²SCAN relaxation and single point, in our DFT code, 3 runs (175 atoms): 197 to 248 s each on 8 vCPUs (AMD EPYC, Intel Xeon).", "HSE06 relaxation and single point, in our DFT code, 3 runs (175 atoms): 403 to 1,379 s each on 16 vCPUs (AMD EPYC, Intel Xeon).", "the whole cell's rough r²SCAN force constants, by finite differences, in our DFT code, 5 runs (175 atoms): 15,486 to 21,708 s each on 4 vCPUs (AMD EPYC, Intel Xeon)."]}